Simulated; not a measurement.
{"material": "P6₃/mmc Zn(0001) on P-4m2 InGaSb₂(100) [zincblende (110)]", "family": "metals on semiconductors and insulators", "design": {"substrate": "InGaSb2", "film": "Zn", "fit": 1}, "method": "One abrupt interface between two stoichiometric slabs in vacuum, at 0 K, with the film strained to the substrate. Indices are on the axes of each space group's standard setting. Each crystal was relaxed beforehand in r²SCAN+rVV10 in VASP. The learned potential PET-MAD ranked its faces and endings, and with D3 chose the arrangement, and but for magnetic metals and some other magnets set the film's thinning and inner displacements and each slab's far face, which DFT holds as they are. r²SCAN+rVV10 in our DFT code (PAW, 480 eV, dipole correction) relaxed up to 6 Å on each side of the interface, and the same atoms of each slab alone, for up to three pairs of endings. The values are those of the pair with the highest work of separation less the cost of its two cuts, which is the potential's less what the bare slabs gain in DFT. Band edges are those of the unstrained bulk crystals in HSE06, plus any spin–orbit shift from r²SCAN in VASP, lined up by the atoms' potentials in each slab's middle, and followed to the interface along any field there.", "check_against_measurements": {"summary": "The barriers were compared with published measurements on 249 pairs, whatever face was measured and with a pair's two barriers related by its measured gap, and were 0.45 eV off for electrons and 0.53 for holes (root mean square), with the largest misses on wide gaps. Their differences between two substrates under one metal beat predicting none, though for electrons only narrowly without the gaps of over 5 eV, but those between two metals on one substrate didn't: they were 0.44 eV off against 0.38, though 70% of those measured at 0.2 eV or more had the right sign. The works were compared with those of 62 pairs, mostly from liquid drops on ceramics or glass and then raised by 28% (the median by which the solid metals' calculated surface energies exceed their liquids' measured surface tensions), and were 0.76 J/m² too high on average, most of all on nitrides, SiC and diamond, and their differences were worse than predicting none (1.04 against 0.54 J/m²). The dipole is unchecked. Where two metals' barriers were calculated to differ by 0.65 eV or more, the measured difference was typically a third of that, so a ranking of metals is the calculation's, and may not hold in real contacts. The 25 electron barriers that were calculated at 0.6 eV or less, with 1.5 eV or more for holes, were 0.5 eV too low on average. About a fifth of the library was added after this comparison: most of its magnets, ordered alloys and semimetals, every crystal of over 24 atoms, and those with Pr, Nd or a noble gas. Eleven electron barriers with those metals, seven of them Cr's, were then 0.77 eV off, or 0.43 without Cr on BN, which was 2.2 eV too low. Three more were stopped unfinished.", "properties": {"electron barrier": {"bar": "missed, with an error in a change of substrate of 0.63 eV, against a bar of 0.40 and 1.31 for predicting no change", "least_change_taken_as_resolved": "0.65 eV"}, "hole barrier": {"bar": "missed, with an error in a change of substrate of 0.80 eV, against a bar of 0.40 and 1.71 for predicting no change", "least_change_taken_as_resolved": "0.8 eV"}}, "failed": {"a barrier's change between two metals on one substrate": "an error of 0.44 eV, against a bar of 0.40 and 0.38 for predicting no change", "work of separation": "an error in a change of 1.04 J/m², against a bar of 0.45 and 0.54 for predicting no change"}}, "warnings": ["Under this face, InGaSb₂'s ordered cell has planes with unlike shares of In and Ga, where a random alloy's are alike. So its bare levels and the values belong to this ordering and ending, and needn't be the alloy's.", "InGaSb₂ is a small ordered cell, which stands for a crystal whose mixed atoms are usually disordered. Its gap and band edges may differ from a random one's by a few tenths of an eV.", "Nothing tests how far the two crystals would react in time, or whether this interface could be grown. Other faces, endings or oxygen contents can give very different values."], "caution": "Some of these results are doubtful; see the notes after them.", "substrate": {"formula": "InGaSb2", "space_group": "P-4m2", "lattice_lengths_A": [4.445, 4.445, 6.388], "face": "(100)", "cells_in_the_ending": 1, "outer_planes_before_relaxing": "InSb, GaSb at 2.2 Å", "on_the_relaxed_bare_face": "each element's outermost atom lies at a depth of 0.0 Å for Sb, 0.7 Å for In and 2.4 Å for Ga", "hse06_gap_eV": 0.11, "r2scan_rvv10_gap_without_spin_orbit_coupling_eV": 0.06, "spin_orbit_coupling_included": true, "bare_ionisation_energy_eV": 4.44, "bare_electron_affinity_eV": 4.33}, "film": {"formula": "Zn", "space_group": "P6_3/mmc", "lattice_lengths_A": [2.628, 2.628, 4.727], "face": "(0001)", "cells_in_the_ending": 1, "outer_planes_before_relaxing": "Zn, Zn at 2.4 Å", "note": "The lattice lengths are the unstrained crystal's, and the bare levels the strained film's.", "bare_work_function_eV": 4.17}, "fit": "10 cells of Zn(0001) on 2 of InGaSb₂(100), with [1-100] along [010], in 56.8 Å² and 90 atoms; the film is strained by −2.4% and −2.8% in the plane and +5.6% along its normal", "values": {"electron_barrier_eV": -0.01, "hole_barrier_eV": 0.12, "work_of_separation_J_per_m2": 0.68, "shortest_distance_across_A": 2.75, "interface_dipole_eV": -0.15}, "standard_errors": {"electron_barrier_eV": 0.2, "hole_barrier_eV": 0.2, "interface_dipole_eV": 0.2}, "definitions": {"electron_barrier_eV": "The substrate's conduction edge less the Fermi level.", "hole_barrier_eV": "The Fermi level less the substrate's valence edge.", "work_of_separation_J_per_m2": "The energy to part the interface into two relaxed slabs, with the film still strained.", "shortest_distance_across_A": "The shortest distance between an atom of the substrate and one of the film.", "interface_dipole_eV": "How far joining raises the film's levels against the substrate's, from where a common vacuum level puts them.", "standard_errors": "Rough allowances for tied endings, a field in a slab, charge in r²SCAN's bands or a semimetal's gap on the k-mesh. They aren't statistical, and leave out the method's own error."}, "search": ["the learned potential PET-MAD, with D3's dispersion, relaxed 32 placings of 2 pairs of endings, and has a work of separation of 0.86 J/m² for this one", "InGaSb₂ ends, before relaxing and in one cell of its face, in InSb, GaSb at 2.2 Å", "Zn ends, before relaxing and in one cell of its face, in Zn, Zn at 2.4 Å", "InGaSb₂'s indices are on its ordered cell's axes, and its (100) is the (110) face of its parent zincblende"], "other_endings": ["in the same DFT with InGaSb₂ ending in GaSb, InSb at 2.2 Å, which ranks 0.09 J/m² behind: electron barrier 0.01 eV, hole barrier 0.10 eV, dipole −0.31 eV and work of separation 0.59 J/m², with a bare ionisation energy of 4.59 eV for InGaSb₂ and Zn–Ga nearest across (its joined cell's furthest atom, of Zn, moved 0.54 Å; less sure, for charge in r²SCAN's own bands)"], "bonding": "shortest distance across 2.75 Å (Zn–Sb, the film's atom first); contacts within 1.17 times their covalent radii and 0.7 Å of both atoms' shortest: Zn–Sb 5.3 per nm² at 2.75–2.98 Å, Zn–In 3.5 per nm² at 2.84–2.86 Å", "structure": {"cell_A": [[4.445, 0.0, 0.0], [0.0, 12.776, 0.0], [0.0, 0.0, 46.08]], "symbols": "Ga Sb In Sb Ga Sb In Sb Ga Sb In Sb Ga Sb In Sb Ga Sb In Sb Ga Sb In Sb Ga Sb In Sb Ga Sb In Sb Ga Sb In Sb Ga Sb In Sb Zn Zn Zn Zn Zn Zn Zn Zn Zn Zn Zn Zn Zn Zn Zn Zn Zn Zn Zn Zn Zn Zn Zn Zn Zn Zn Zn Zn Zn Zn Zn Zn Zn Zn Zn Zn Zn Zn Zn Zn Zn Zn Zn Zn Zn Zn Zn Zn Zn Zn", "substrate_atoms": 40, "positions_from_the_learned_potential_A": [[2.22, 2.76, 7.47], [4.44, 1.56, 6.61], [0.0, 0.08, 9.05], [2.22, 4.74, 9.21], [2.22, 3.19, 11.37], [0.0, 1.71, 11.37], [0.0, 0.0, 13.6], [2.22, 4.68, 13.6], [2.22, 3.19, 15.82], [0.0, 1.71, 15.82], [0.0, 0.0, 18.04], [2.22, 4.68, 18.04], [2.22, 3.19, 20.26], [0.0, 1.71, 20.26], [0.0, 0.02, 22.51], [2.2, 4.71, 22.44], [2.18, 3.2, 24.63], [4.41, 1.74, 24.75], [4.36, 0.08, 27.04], [2.28, 4.71, 26.79], [2.22, 9.15, 7.47], [4.44, 7.95, 6.61], [0.0, 6.47, 9.05], [2.22, 11.12, 9.21], [2.22, 9.58, 11.37], [0.0, 8.1, 11.37], [0.0, 6.39, 13.6], [2.22, 11.07, 13.6], [2.22, 9.58, 15.82], [0.0, 8.1, 15.82], [0.0, 6.39, 18.04], [2.22, 11.07, 18.04], [2.22, 9.58, 20.26], [0.0, 8.1, 20.26], [4.42, 6.42, 22.52], [2.23, 11.1, 22.45], [2.23, 9.6, 24.63], [0.01, 8.14, 24.76], [0.02, 6.51, 27.07], [2.12, 11.06, 26.84], [3.41, 5.8, 39.47], [4.16, 4.53, 36.98], [3.41, 5.81, 34.54], [4.17, 4.5, 32.24], [3.35, 5.77, 29.8], [3.41, 8.36, 39.47], [4.16, 7.08, 36.98], [3.41, 8.37, 34.54], [4.15, 7.11, 31.96], [3.4, 8.37, 29.41], [1.19, 7.08, 39.47], [1.94, 5.8, 36.98], [1.19, 7.09, 34.54], [1.92, 5.79, 32.07], [1.18, 7.13, 29.63], [3.41, 10.91, 39.47], [4.16, 9.64, 36.98], [3.41, 10.92, 34.54], [4.14, 9.65, 32.2], [3.4, 10.9, 29.49], [1.19, 9.64, 39.47], [1.94, 8.36, 36.98], [1.19, 9.65, 34.54], [1.92, 8.38, 32.11], [1.17, 9.64, 29.07], [3.41, 0.69, 39.47], [4.16, 12.19, 36.98], [3.41, 0.7, 34.54], [4.16, 12.2, 32.11], [3.28, 0.78, 29.65], [1.19, 12.19, 39.47], [1.94, 10.91, 36.98], [1.19, 12.2, 34.54], [1.92, 10.89, 31.75], [1.11, 12.24, 29.68], [3.41, 3.25, 39.47], [4.16, 1.97, 36.98], [3.41, 3.26, 34.54], [4.19, 1.99, 31.97], [3.31, 3.27, 28.95], [1.19, 1.97, 39.47], [1.94, 0.69, 36.98], [1.19, 1.98, 34.54], [1.95, 0.73, 32.2], [1.06, 2.0, 29.36], [1.19, 4.53, 39.47], [1.94, 3.25, 36.98], [1.19, 4.53, 34.54], [1.98, 3.26, 31.6], [1.07, 4.53, 29.38]], "relaxed_positions_A": [[2.22, 2.76, 7.47], [4.44, 1.56, 6.61], [0.0, 0.08, 9.05], [2.22, 4.74, 9.21], [2.22, 3.19, 11.37], [0.0, 1.71, 11.37], [0.0, 0.0, 13.6], [2.22, 4.68, 13.6], [2.22, 3.19, 15.82], [0.0, 1.71, 15.82], [0.0, 0.0, 18.04], [2.22, 4.68, 18.04], [2.22, 3.19, 20.26], [0.0, 1.71, 20.26], [0.0, 0.02, 22.52], [2.19, 4.69, 22.45], [2.19, 3.19, 24.63], [4.41, 1.72, 24.77], [4.31, -0.03, 27.0], [2.32, 4.66, 26.82], [2.22, 9.15, 7.47], [4.44, 7.95, 6.61], [0.0, 6.47, 9.05], [2.22, 11.12, 9.21], [2.22, 9.58, 11.37], [0.0, 8.1, 11.37], [0.0, 6.39, 13.6], [2.22, 11.07, 13.6], [2.22, 9.58, 15.82], [0.0, 8.1, 15.82], [0.0, 6.39, 18.04], [2.22, 11.07, 18.04], [2.22, 9.58, 20.26], [0.0, 8.1, 20.26], [4.42, 6.39, 22.5], [2.22, 11.1, 22.43], [2.2, 9.57, 24.57], [-0.02, 8.11, 24.73], [0.07, 6.48, 27.05], [2.06, 10.96, 26.81], [3.41, 5.83, 39.57], [4.16, 4.55, 37.08], [3.42, 5.84, 34.64], [4.16, 4.55, 32.26], [3.38, 5.8, 29.84], [3.41, 8.38, 39.57], [4.16, 7.11, 37.08], [3.42, 8.39, 34.64], [4.16, 7.14, 32.04], [3.42, 8.38, 29.46], [1.19, 7.11, 39.57], [1.94, 5.83, 37.08], [1.2, 7.12, 34.64], [1.92, 5.84, 32.13], [1.2, 7.16, 29.59], [3.41, 10.94, 39.57], [4.16, 9.66, 37.08], [3.42, 10.95, 34.64], [4.14, 9.67, 32.27], [3.42, 10.9, 29.69], [1.19, 9.66, 39.57], [1.94, 8.38, 37.08], [1.2, 9.67, 34.64], [1.93, 8.4, 32.13], [1.2, 9.67, 29.08], [3.41, 0.72, 39.57], [4.16, 12.22, 37.08], [3.42, 0.73, 34.64], [4.14, 12.24, 32.14], [3.33, 0.78, 29.54], [1.19, 12.22, 39.57], [1.94, 10.94, 37.08], [1.2, 12.23, 34.64], [1.91, 10.92, 31.96], [1.15, 12.23, 29.77], [3.41, 3.27, 39.57], [4.16, 2.0, 37.08], [3.42, 3.28, 34.64], [4.17, 2.02, 32.11], [3.33, 3.3, 29.06], [1.19, 2.0, 39.57], [1.94, 0.72, 37.08], [1.2, 2.0, 34.64], [1.94, 0.75, 32.13], [1.11, 2.01, 29.52], [1.19, 4.55, 39.57], [1.94, 3.27, 37.08], [1.2, 4.56, 34.64], [1.97, 3.3, 31.8], [1.11, 4.54, 29.54]], "largest_force_eV_per_A": 0.02}, "notes_on_the_results": {"known_limit": "Against measurements of liquid metals on crystals with a gap, this method's works of separation did worse than predicting no change. They are those of ideal, clean faces, and can be many times the measured ones, above all on diamond, SiC and nitrides. ", "warnings": ["r²SCAN inverts InGaSb₂'s bands, at least with spin–orbit coupling, so its shifts are those of its p and s levels at Γ, which were told apart once beforehand. Its edges are less sure for that.", "The Fermi level has reached r²SCAN's own conduction band, whose carriers hold it back, so the barriers are less sure. The edges are read just behind the relaxed atoms.", "A negative barrier's size isn't reliable, since the edges were corrected after the charge had settled, and the k-mesh misses the band's extremum. It means that there is little or no barrier, and that the other is about the gap."]}, "run_times": ["structure search with the learned potential PET-MAD and D3 (90 atoms): 147 s on 16 vCPUs (AMD EPYC).", "r²SCAN+rVV10 potentials and edges of a bulk crystal in our DFT code (4 atoms): 4 s on 16 vCPUs (AMD EPYC).", "HSE06 band edges of a bulk crystal in our DFT code (4 atoms): 6 s on 16 vCPUs (AMD EPYC).", "r²SCAN+rVV10 relaxation of a slab in our DFT code, 5 runs (40 to 90 atoms): 23 to 257 s each on 16 vCPUs (AMD EPYC, Intel Xeon).", "r²SCAN+rVV10 single point of a slab in our DFT code, 5 runs (40 to 90 atoms): 39 to 218 s each on 16 vCPUs (AMD EPYC, Intel Xeon)."]}